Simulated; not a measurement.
{"formula": "CsLiMgPo2", "space_group": "I-4m2", "property": "band gap", "method": {"name": "HSE06, without phonons or spin–orbit coupling, but for the values that name the coupling", "program": "dft", "known_error": "We have no test against measurement on compounds of Po or At, and in our tests on 56 of Tl, Pb or Bi, HSE06 without spin–orbit coupling missed the measured gap by 0.5 eV on average, and was usually too wide."}, "notes": ["HSE06's band edges were sought on its k-mesh, at points where the ground state's bands lie at or near their edges, and where its own levels pointed to a narrower gap. So a place that symmetry doesn't fix is usually taken from those bands, and is only rough.", "The change that spin–orbit coupling makes to the gap is from HSE06 made self-consistent with it.", "In our tests on 16 gaps under 4 eV, HSE06 with the coupling was 0.2 eV narrower than measured on average, and it can be 1 eV narrower in an ionic crystal.", "Coordinates of k are in the reciprocal axes of the conventional cell.", "The remaining notes are on the crystal's structure and ground state.", "Nearly all the compounds of Po from which the hull is built are copies of like elements' compounds, so a missing competing phase is likelier than usual."], "values": {"band_gap_eV": 2.28, "gap_type": "indirect", "valence_top_at": "near k = (0.12, 0.12, 0)", "conduction_bottom_at": "Γ", "least_direct_gap_eV": 2.31, "least_direct_gap_at": "Γ", "band_gap_with_spin_orbit_eV": 1.55, "gap_type_with_spin_orbit": "direct, or nearly so", "least_direct_gap_with_spin_orbit_eV": 1.55}, "structure": {"cell": {"a": 4.718, "c": 15.833}, "sites": [["Cs", "2a", 0, 0, 0], ["Li", "2c", 0, 0.5, 0.25], ["Mg", "2d", 0, 0.5, 0.75], ["Po", "4e", 0, 0, 0.3566]], "relaxed_in": "r²SCAN+rVV10", "starting_structure": "a guess, made by putting other elements into another crystal's structure, with its cell estimated from like compounds, by learned potentials and a fit to DFT's volumes"}, "ground_state": {"method": "r²SCAN+rVV10", "program": "dft", "energy_above_hull_meV_per_atom": 0, "band_gap_eV": 2.13, "band_gap_with_spin_orbit_eV": 1.49, "magnetic_order": "none"}, "notes_on_the_results": {"notes": ["At their nearest, the two edges' k-points lie 0.22 Å⁻¹ apart."]}, "run_times": {"this_property": ["HSE06 single point with band energies, 3 runs (5 atoms): from 14 s (75 k-points, bands at 1 k-point) to 28 s (75 k-points, bands at 3 k-points) on 16 vCPUs (Intel Xeon), summing to 58 s.", "HSE06+SOC single point with band energies (5 atoms, 32 k-points, bands at 2 k-points): 1.7 min on 16 vCPUs (Intel Xeon).", "Together these used 43 vCPU-minutes."]}}